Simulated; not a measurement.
{"formula": "Rb6HgO4", "space_group": "P6_3mc", "property": "orbital make-up of the electronic states", "method": {"name": "r²SCAN, with Löwdin's projections of the states", "program": "our DFT code", "known_error": "In our tests on 61 crystals, our DFT code and VASP agreed within 0.05 eV on a centre and 1 point on a share nine times in ten, but another choice of orbitals often changes a share by 10 to 60% of itself, and typically moves a centre by 0.1 eV, or by 0.3 for an early metal's d and 0.7 for a metal's p."}, "notes": ["Our DFT code projects the states on free atoms' orbitals, made orthogonal by Löwdin's method, and our own script averages over energy, so counts and shares are approximate.", "A shell's centre is the mean energy of the middle 80% of its filled states, over all its element's atoms, and its marks are the means around their 10% and 90% points. Its count includes its share of the bonds, so a formally empty shell has one too.", "What a shell has below the lowest energy that is counted, as in the 2s bands of N, O and F, is left out, so its count can be short.", "Energies are from the valence-band top, and states are counted down to −12 eV, or −17 for Rb 4p and Hg 5d. A shell may have gaps between its marks, so its centre is a mean and needn't be a level. Weight in a distant band can pull a mark far out, and the centre too.", "The shares of the highest filled and the lowest empty state are means over any states that are degenerate with them. Those within 0.3 eV can differ, since a flatter band nearby can outweigh that state.", "These states are calculated without spin–orbit coupling, which would split Hg 5d and Rb 4p.", "The remaining notes are on the crystal's structure and ground state.", "The gap in r²SCAN is typically 20 to 30% too narrow, by our tests."], "caution": "Some of these results are doubtful; see the notes after them.", "structure": {"cell": {"a": 9.154, "c": 6.929}, "sites": [["Rb", "6c", 0.1444, 0.8556, 0], ["Rb", "6c", 0.4619, 0.5381, 0.3372], ["Hg", "2b", "1/3", "2/3", 0.7271], ["O", "2b", "1/3", "2/3", 0.0549], ["O", "6c", 0.193, 0.807, 0.6138]], "relaxed_in": "r²SCAN", "starting_structure": "a guess, made by putting other elements into a known structure and scaling its cell"}, "values": {"filled_shells": {"Rb 4p": {"electrons_per_atom": 6.0, "centre_eV": -10.8, "lower_mark_eV": -11.5, "upper_mark_eV": -10.2}, "Hg 5d": {"electrons_per_atom": 9.9, "centre_eV": -5.22, "lower_mark_eV": -5.3, "upper_mark_eV": -4.1}, "O 2p": {"electrons_per_atom": 5.3, "centre_eV": -0.54, "lower_mark_eV": -2.2, "upper_mark_eV": -0.1}}, "shares_within_0.3_eV_of_the_valence_band_top_percent": {"O 2p": 88, "Hg 5d": 5, "the rest": 7}, "shares_within_0.3_eV_of_the_conduction_band_bottom_percent": {"O 2p": 17, "the rest": 83}, "shares_of_the_highest_filled_state_percent": {"O 2p": 89, "Hg 5d": 6, "the rest": 5}, "shares_of_the_lowest_empty_state_percent": {"O 2p": 13, "the rest": 87}}, "ground_state": {"method": "r²SCAN", "program": "our DFT code", "energy_above_hull_meV_per_atom": 49, "magnetic_order": "none"}, "notes_on_the_results": {"notes": ["The highest energy at which Rb 4p holds most of the states is −10.03 eV, and the next band begins 4.70 eV above that.", "The rest of the states lies in shells that aren't named, such as most elements' outer s, or in no orbital, as between the atoms. At the conduction-band bottom it is so large that the named shells are a poor description. Most metals' empty p shells aren't projected on, so their neighbours' counts and shares take in part of that weight."]}, "run_times": {"this_property": ["Our DFT code, r²SCAN single point with density of states (22 atoms, 4×4×4 k-mesh, 392-point k-mesh for the density of states): 85 s on 16 vCPUs (Intel Xeon)."]}}